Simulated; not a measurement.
{"material": "P2₁/c ZnAs₂(100) on Pm-3m Sr₃BiN(110)", "family": "junctions of semiconductors and insulators", "design": {"substrate": "Sr3BiN", "film": "ZnAs2", "fit": 1}, "method": "One abrupt interface between two stoichiometric slabs in vacuum, at 0 K, with the film strained to the substrate. Indices are on the axes of each space group's standard setting. Each crystal was relaxed beforehand in r²SCAN+rVV10 in VASP. The learned potential PET-MAD ranked its faces and endings, and with D3 chose the arrangement, and but for magnetic metals and some other magnets set the film's thinning and inner displacements and each slab's far face, which DFT holds as they are. r²SCAN+rVV10 in our DFT code (PAW, 480 eV, dipole correction) relaxed up to 6 Å on each side of the interface, and the same atoms of each slab alone, for up to three pairs of endings. The values are those of the pair with the highest work of separation less the cost of its two cuts, which is the potential's less what the bare slabs gain in DFT. Band edges are those of the unstrained bulk crystals in HSE06, plus any spin–orbit shift, lined up by the atoms' potentials in each slab's middle, and followed to the interface along any field there. The spin–orbit shifts of Sr₃BiN are HSE06's own, on that build. They're how far the whole zone's edges move, against the mean potential, when the coupling is turned on. The spin–orbit shifts of ZnAs₂ are from r²SCAN in VASP.", "check_against_measurements": {"summary": "The valence offsets were compared with published measurements on 103 pairs, whatever face was measured, and the conduction offsets on 40, many of them derived from measured gaps. They were 0.91 and 0.93 eV off (root mean square). Half of the valence offsets were within 0.38 eV, but 19 missed by over 1 eV, and the worst by 3.9 eV. Sorted afterwards, those with a face that is said to be made neutral by a partly filled plane, or with a warning of a field, did no better than predicting no change, and those with a gap of over 6 eV were about 1.2 eV off. The work and the dipole are unchecked. About a fifth of the library was added after this comparison: most of its magnets, ordered alloys and semimetals, every crystal of over 24 atoms, and those with Pr, Nd or a noble gas.", "properties": {"valence offset": {"bar": "missed, with a mean error in a change of 0.92 eV, against a bar of 0.35 and 1.76 for predicting no change", "least_change_taken_as_resolved": "0.95 eV"}, "conduction offset": {"bar": "missed, with a mean error in a change of 0.70 eV, against a bar of 0.35 and 1.42 for predicting no change", "least_change_taken_as_resolved": "0.95 eV"}}}, "warnings": ["Nothing tests how far the two crystals would react in time, or whether this interface could be grown. Other faces, endings or oxygen contents can give very different values."], "caution": "Some of these results are doubtful; see the notes after them.", "substrate": {"formula": "Sr3BiN", "space_group": "Pm-3m", "lattice_lengths_A": [5.209, 5.209, 5.209], "face": "(110)", "cells_in_the_ending": 1, "outer_planes_before_relaxing": "Sr, SrBiN at 1.8 Å (the cut goes through a plane of Sr₂, and leaves it partly filled, with Sr)", "on_the_relaxed_bare_face": "each element's outermost atom lies at a depth of 0.0 Å for Sr, 1.4 Å for N and 1.5 Å for Bi", "hse06_gap_eV": 0.58, "r2scan_rvv10_gap_without_spin_orbit_coupling_eV": 0.55, "spin_orbit_coupling_included": true, "bare_ionisation_energy_eV": 1.78, "bare_electron_affinity_eV": 1.2}, "film": {"formula": "ZnAs2", "space_group": "P2_1/c", "lattice_lengths_A": [9.262, 7.651, 7.978], "face": "(100)", "cells_in_the_ending": 1, "outer_planes_before_relaxing": "Zn₂As₂, As₄ at 1.3 Å, Zn₂As₂ at 2.8 Å", "on_the_relaxed_bare_face": "each element's outermost atom lies at a depth of 0.0 Å for As and 0.5 Å for Zn", "note": "The lattice lengths are the unstrained crystal's, and the bare levels the strained film's.", "hse06_gap_eV": 0.88, "r2scan_rvv10_gap_without_spin_orbit_coupling_eV": 0.49, "spin_orbit_coupling_included": true, "bare_ionisation_energy_eV": 4.58, "bare_electron_affinity_eV": 3.7}, "fit": "2 cells of ZnAs₂(100) on 3 of Sr₃BiN(110), with [010] along [1-10], in 115.1 Å² and 234 atoms; the film is strained by −2.1% and −3.7% in the plane and +2.7% along its normal", "values": {"valence_offset_eV": -0.62, "conduction_offset_eV": -0.32, "work_of_separation_J_per_m2": 0.94, "shortest_distance_across_A": 1.86, "interface_dipole_eV": 2.18, "alignment": "staggered (type II), with the lower conduction edge in ZnAs₂ and the higher valence edge in Sr₃BiN"}, "standard_errors": {"valence_offset_eV": 0.2, "conduction_offset_eV": 0.2, "interface_dipole_eV": 0.2}, "definitions": {"valence_offset_eV": "The film's valence edge less the substrate's.", "conduction_offset_eV": "The film's conduction edge less the substrate's.", "work_of_separation_J_per_m2": "The energy to part the interface into two relaxed slabs, with the film still strained.", "shortest_distance_across_A": "The shortest distance between an atom of the substrate and one of the film.", "interface_dipole_eV": "How far joining raises the film's levels against the substrate's, from where a common vacuum level puts them.", "standard_errors": "Rough allowances for tied endings, a field in a slab, charge in r²SCAN's bands or a semimetal's gap on the k-mesh. They aren't statistical, and leave out the method's own error."}, "search": ["the learned potential PET-MAD, with D3's dispersion, relaxed 32 placings, and has a work of separation of 0.96 J/m² for this one", "Sr₃BiN ends, before relaxing and in one cell of its face, in Sr, SrBiN at 1.8 Å (the cut goes through a plane of Sr₂, and leaves it partly filled, with Sr)", "ZnAs₂ ends, before relaxing and in one cell of its face, in Zn₂As₂, As₄ at 1.3 Å, Zn₂As₂ at 2.8 Å"], "other_endings": [], "bonding": "shortest distance across 1.86 Å (Zn–N, the film's atom first); contacts within 1.17 times their covalent radii and 0.7 Å of both atoms' shortest: Zn–N 0.9 per nm² at 1.86 Å, As–Sr 11.3 per nm² at 2.96–3.56 Å, Zn–Bi 1.7 per nm² at 2.98–2.99 Å, Zn–Sr 4.3 per nm² at 3.42–3.67 Å", "structure": {"cell_A": [[0.0, 7.367, 0.0], [-15.627, 0.0, 0.0], [0.0, 0.0, 64.0]], "symbols": "Sr Sr Bi N Sr Sr Sr Bi N Sr Sr Sr Bi N Sr Sr Sr Bi N Sr Sr Sr Bi N Sr Sr Sr Bi N Sr Sr Sr Bi N Sr Sr Sr Bi N Sr Sr Sr Bi N Sr Sr Sr Bi N Sr Sr Sr Bi N Sr Sr Sr Bi N Sr Sr Sr Bi N Sr Sr Sr Bi N Sr Sr Sr Bi N Sr Sr Sr Bi N Sr Sr Sr Bi N Sr Sr Sr Bi N Sr Zn Zn As As As As As As Zn Zn As As As As Zn Zn As As As As As As Zn Zn Zn Zn As As As As As As Zn Zn As As As As Zn Zn As As As As As As Zn Zn Zn Zn As As As As As As Zn Zn As As As As Zn Zn As As As As As As Zn Zn Zn Zn As As As As As As Zn Zn As As As As Zn Zn As As As As As As Zn Zn Zn Zn As As As As As As Zn Zn As As As As Zn Zn As As As As As As Zn Zn Zn Zn As As As As As As Zn Zn As As As As Zn Zn As As As As As As Zn Zn", "substrate_atoms": 90, "positions_from_the_learned_potential_A": [[-7.81, 2.09, 7.64], [-10.42, 7.15, 8.96], [-10.42, 3.57, 9.17], [-7.82, 0.22, 9.03], [-7.81, 5.4, 10.7], [-7.81, 1.71, 11.04], [-10.42, 3.68, 12.72], [-10.42, 0.0, 12.72], [-7.81, 3.68, 12.72], [-7.81, 1.84, 14.56], [-7.81, 5.53, 14.56], [-10.42, 0.0, 16.41], [-10.42, 3.68, 16.41], [-7.81, 0.0, 16.41], [-7.81, 5.53, 18.25], [-7.81, 1.84, 18.25], [-10.42, 3.68, 20.09], [-10.42, 0.0, 20.09], [-7.81, 3.68, 20.09], [-7.81, 1.84, 21.93], [-7.81, 5.53, 21.93], [-10.44, 7.35, 23.83], [-10.38, 3.66, 23.82], [-7.82, 7.3, 23.9], [-7.81, 5.44, 25.73], [-7.81, 1.77, 25.69], [-10.74, 3.56, 27.56], [-10.48, 0.01, 27.65], [-7.83, 3.58, 27.61], [-7.86, 5.21, 29.51], [-2.6, 2.09, 7.64], [-5.21, 7.15, 8.96], [-5.21, 3.57, 9.17], [-2.61, 0.22, 9.03], [-2.6, 5.4, 10.7], [-2.6, 1.71, 11.04], [-5.21, 3.68, 12.72], [-5.21, 0.0, 12.72], [-2.6, 3.68, 12.72], [-2.6, 1.84, 14.56], [-2.6, 5.53, 14.56], [-5.21, 0.0, 16.41], [-5.21, 3.68, 16.41], [-2.6, 0.0, 16.41], [-2.6, 5.53, 18.25], [-2.6, 1.84, 18.25], [-5.21, 3.68, 20.09], [-5.21, 0.0, 20.09], [-2.6, 3.68, 20.09], [-2.6, 1.84, 21.93], [-2.6, 5.53, 21.93], [-5.18, 7.35, 23.83], [-5.25, 3.66, 23.83], [-2.64, 0.02, 23.68], [-2.42, 5.39, 25.4], [-2.56, 1.72, 25.73], [-4.88, 3.58, 27.59], [-5.15, 0.02, 27.65], [-2.45, 3.87, 27.29], [-2.31, 5.77, 28.92], [-13.02, 2.09, 7.64], [-15.62, 7.15, 8.96], [-15.63, 3.57, 9.17], [-13.03, 0.22, 9.03], [-13.02, 5.4, 10.7], [-13.02, 1.71, 11.04], [0.0, 3.68, 12.72], [0.0, 0.0, 12.72], [-13.02, 3.68, 12.72], [-13.02, 1.84, 14.56], [-13.02, 5.53, 14.56], [0.0, 0.0, 16.41], [0.0, 3.68, 16.41], [-13.02, 0.0, 16.41], [-13.02, 5.53, 18.25], [-13.02, 1.84, 18.25], [0.0, 3.68, 20.09], [0.0, 0.0, 20.09], [-13.02, 3.68, 20.09], [-13.02, 1.84, 21.93], [-13.02, 5.53, 21.93], [-0.0, 0.08, 23.61], [-0.0, 3.62, 23.61], [-12.99, 0.02, 23.68], [-13.21, 5.39, 25.4], [-13.07, 1.72, 25.73], [-15.62, 3.23, 27.59], [-0.0, 7.21, 26.94], [-13.17, 3.87, 27.29], [-13.3, 5.76, 28.92], [-1.96, 5.14, 55.83], [-5.88, 6.78, 55.83], [-5.89, 4.43, 56.36], [-2.0, 0.12, 56.36], [-3.95, 4.08, 54.92], [-0.06, 0.46, 54.91], [-15.6, 4.13, 54.86], [-3.89, 0.4, 54.85], [-0.03, 2.27, 53.33], [-3.92, 2.27, 53.33], [-3.9, 5.9, 53.31], [-15.62, 6.0, 53.3], [-1.97, 2.31, 51.95], [-5.88, 2.23, 51.97], [-5.85, 5.96, 51.92], [-1.95, 5.93, 51.93], [-5.85, 4.06, 50.42], [-1.9, 0.44, 50.41], [-2.03, 4.12, 50.37], [-5.89, 0.43, 50.37], [-0.01, 3.6, 49.08], [-3.89, 0.93, 49.08], [-3.95, 3.38, 49.01], [-0.0, 1.15, 49.01], [-15.61, 4.84, 46.98], [-3.93, 7.06, 46.98], [-3.91, 4.61, 46.91], [-0.04, 7.29, 46.91], [-1.9, 4.09, 45.63], [-5.85, 0.41, 45.61], [-5.89, 4.14, 45.58], [-2.03, 0.4, 45.58], [-5.87, 2.26, 44.05], [-1.96, 2.27, 44.04], [-1.96, 5.91, 44.04], [-5.86, 5.97, 44.03], [-0.01, 2.3, 42.66], [-3.92, 2.23, 42.68], [-3.91, 5.95, 42.65], [-0.01, 5.94, 42.67], [-3.89, 4.06, 41.13], [-15.57, 0.44, 41.13], [-0.07, 4.12, 41.08], [-3.93, 0.43, 41.09], [-5.87, 3.6, 39.79], [-1.94, 0.93, 39.79], [-1.99, 3.38, 39.72], [-5.86, 1.15, 39.72], [-5.84, 4.84, 37.7], [-1.97, 7.06, 37.7], [-1.96, 4.61, 37.63], [-5.89, 7.29, 37.63], [-15.57, 4.09, 36.34], [-3.89, 0.41, 36.33], [-3.94, 4.14, 36.29], [-0.07, 0.4, 36.29], [-3.94, 2.26, 34.79], [-0.01, 2.25, 34.74], [-15.62, 5.91, 34.73], [-3.91, 5.97, 34.75], [-5.9, 2.38, 33.43], [-2.01, 2.12, 33.39], [-1.97, 5.97, 33.38], [-5.85, 5.94, 33.38], [-1.99, 4.03, 31.89], [-5.8, 0.52, 31.95], [-5.99, 4.13, 31.8], [-2.09, 0.38, 31.72], [-4.0, 3.68, 30.54], [-15.6, 0.64, 30.44], [-0.01, 3.0, 30.92], [-4.17, 1.18, 30.22], [-9.78, 5.14, 55.83], [-13.7, 6.78, 55.83], [-13.7, 4.43, 56.36], [-9.81, 0.12, 56.36], [-11.76, 4.08, 54.92], [-7.87, 0.46, 54.91], [-7.79, 4.13, 54.86], [-11.71, 0.4, 54.85], [-7.84, 2.27, 53.33], [-11.73, 2.27, 53.33], [-11.72, 5.9, 53.31], [-7.8, 6.0, 53.3], [-9.78, 2.31, 51.95], [-13.69, 2.23, 51.97], [-13.66, 5.96, 51.92], [-9.76, 5.93, 51.93], [-13.66, 4.06, 50.42], [-9.72, 0.44, 50.41], [-9.84, 4.12, 50.37], [-13.7, 0.43, 50.37], [-7.82, 3.6, 49.08], [-11.71, 0.93, 49.08], [-11.76, 3.38, 49.01], [-7.82, 1.15, 49.01], [-7.8, 4.84, 46.98], [-11.74, 7.06, 46.98], [-11.73, 4.61, 46.91], [-7.85, 7.29, 46.91], [-9.71, 4.09, 45.63], [-13.66, 0.41, 45.61], [-13.71, 4.14, 45.58], [-9.84, 0.4, 45.58], [-13.69, 2.26, 44.05], [-9.78, 2.27, 44.04], [-9.78, 5.91, 44.04], [-13.68, 5.97, 44.03], [-7.82, 2.3, 42.66], [-11.73, 2.23, 42.68], [-11.72, 5.95, 42.65], [-7.82, 5.94, 42.67], [-11.7, 4.06, 41.13], [-7.76, 0.44, 41.13], [-7.88, 4.12, 41.08], [-11.75, 0.43, 41.09], [-13.68, 3.6, 39.79], [-9.75, 0.93, 39.79], [-9.8, 3.38, 39.72], [-13.68, 1.15, 39.72], [-13.65, 4.84, 37.7], [-9.78, 7.06, 37.7], [-9.77, 4.61, 37.63], [-13.71, 7.29, 37.63], [-7.76, 4.09, 36.34], [-11.71, 0.41, 36.33], [-11.75, 4.14, 36.29], [-7.89, 0.4, 36.29], [-11.72, 2.26, 34.79], [-7.83, 2.27, 34.8], [-7.81, 5.91, 34.76], [-11.71, 5.97, 34.75], [-13.65, 2.2, 33.37], [-9.76, 2.3, 33.44], [-9.76, 5.94, 33.38], [-13.65, 5.96, 33.37], [-9.63, 4.09, 31.85], [-13.52, 0.4, 31.75], [-13.64, 4.07, 31.83], [-9.81, 0.48, 31.9], [-11.58, 3.68, 30.52], [-7.79, 0.61, 30.6], [-7.82, 2.16, 28.84], [-11.46, 1.18, 30.21]], "relaxed_positions_A": [[-7.81, 2.09, 7.64], [-10.42, 7.15, 8.96], [-10.42, 3.57, 9.17], [-7.82, 0.22, 9.03], [-7.81, 5.4, 10.7], [-7.81, 1.71, 11.04], [-10.42, 3.68, 12.72], [-10.42, 0.0, 12.72], [-7.81, 3.68, 12.72], [-7.81, 1.84, 14.56], [-7.81, 5.53, 14.56], [-10.42, 0.0, 16.41], [-10.42, 3.68, 16.41], [-7.81, 0.0, 16.41], [-7.81, 5.53, 18.25], [-7.81, 1.84, 18.25], [-10.42, 3.68, 20.09], [-10.42, 0.0, 20.09], [-7.81, 3.68, 20.09], [-7.81, 1.84, 21.93], [-7.81, 5.53, 21.93], [-10.44, 7.35, 23.81], [-10.38, 3.66, 23.83], [-7.81, 7.31, 23.91], [-7.81, 5.45, 25.72], [-7.81, 1.78, 25.67], [-10.72, 3.56, 27.56], [-10.47, 0.02, 27.65], [-7.82, 3.6, 27.61], [-7.88, 5.23, 29.51], [-2.6, 2.09, 7.64], [-5.21, 7.15, 8.96], [-5.21, 3.57, 9.17], [-2.61, 0.22, 9.03], [-2.6, 5.4, 10.7], [-2.6, 1.71, 11.04], [-5.21, 3.68, 12.72], [-5.21, 0.0, 12.72], [-2.6, 3.68, 12.72], [-2.6, 1.84, 14.56], [-2.6, 5.53, 14.56], [-5.21, 0.0, 16.41], [-5.21, 3.68, 16.41], [-2.6, 0.0, 16.41], [-2.6, 5.53, 18.25], [-2.6, 1.84, 18.25], [-5.21, 3.68, 20.09], [-5.21, 0.0, 20.09], [-2.6, 3.68, 20.09], [-2.6, 1.84, 21.93], [-2.6, 5.53, 21.93], [-5.19, 7.35, 23.81], [-5.24, 3.66, 23.83], [-2.64, 0.02, 23.71], [-2.44, 5.4, 25.41], [-2.58, 1.71, 25.73], [-4.91, 3.58, 27.59], [-5.16, 0.03, 27.67], [-2.47, 3.89, 27.31], [-2.33, 5.75, 28.94], [-13.02, 2.09, 7.64], [-15.62, 7.15, 8.96], [-15.63, 3.57, 9.17], [-13.03, 0.22, 9.03], [-13.02, 5.4, 10.7], [-13.02, 1.71, 11.04], [0.0, 3.68, 12.72], [0.0, 0.0, 12.72], [-13.02, 3.68, 12.72], [-13.02, 1.84, 14.56], [-13.02, 5.53, 14.56], [0.0, 0.0, 16.41], [0.0, 3.68, 16.41], [-13.02, 0.0, 16.41], [-13.02, 5.53, 18.25], [-13.02, 1.84, 18.25], [0.0, 3.68, 20.09], [0.0, 0.0, 20.09], [-13.02, 3.68, 20.09], [-13.02, 1.84, 21.93], [-13.02, 5.53, 21.93], [-0.0, 0.06, 23.63], [-0.0, 3.61, 23.65], [-12.99, 0.02, 23.71], [-13.19, 5.39, 25.41], [-13.06, 1.7, 25.72], [-15.63, 3.27, 27.51], [-0.0, 7.21, 26.97], [-13.15, 3.89, 27.31], [-13.28, 5.75, 28.93], [-1.96, 5.14, 55.85], [-5.88, 6.78, 55.85], [-5.89, 4.43, 56.38], [-2.0, 0.12, 56.38], [-3.95, 4.08, 54.93], [-0.06, 0.46, 54.93], [-15.61, 4.13, 54.88], [-3.89, 0.4, 54.87], [-0.03, 2.27, 53.35], [-3.92, 2.27, 53.35], [-3.9, 5.9, 53.32], [-15.62, 6.0, 53.32], [-1.97, 2.31, 51.97], [-5.88, 2.23, 51.99], [-5.85, 5.96, 51.93], [-1.95, 5.93, 51.95], [-5.85, 4.06, 50.43], [-1.9, 0.44, 50.43], [-2.03, 4.12, 50.39], [-5.89, 0.43, 50.39], [-0.01, 3.6, 49.09], [-3.89, 0.93, 49.09], [-3.95, 3.38, 49.03], [-0.0, 1.15, 49.03], [-15.61, 4.84, 47.0], [-3.93, 7.06, 47.0], [-3.91, 4.61, 46.93], [-0.04, 7.29, 46.93], [-1.9, 4.09, 45.64], [-5.85, 0.41, 45.63], [-5.89, 4.14, 45.6], [-2.03, 0.4, 45.59], [-5.87, 2.26, 44.07], [-1.96, 2.27, 44.06], [-1.96, 5.91, 44.06], [-5.86, 5.98, 44.05], [-0.01, 2.3, 42.68], [-3.92, 2.23, 42.69], [-3.91, 5.95, 42.67], [-0.01, 5.94, 42.68], [-3.89, 4.06, 41.15], [-15.57, 0.44, 41.14], [-0.07, 4.12, 41.1], [-3.93, 0.43, 41.1], [-5.87, 3.6, 39.81], [-1.94, 0.93, 39.81], [-1.99, 3.38, 39.74], [-5.86, 1.15, 39.74], [-5.84, 4.84, 37.72], [-1.97, 7.06, 37.72], [-1.96, 4.61, 37.65], [-5.89, 7.29, 37.65], [-15.57, 4.09, 36.36], [-3.89, 0.41, 36.35], [-3.94, 4.14, 36.31], [-0.07, 0.4, 36.31], [-3.96, 2.27, 34.79], [-0.01, 2.25, 34.73], [-15.62, 5.91, 34.76], [-3.91, 5.98, 34.77], [-5.91, 2.38, 33.42], [-2.01, 2.12, 33.37], [-1.97, 5.97, 33.39], [-5.86, 5.93, 33.4], [-2.0, 4.03, 31.9], [-5.81, 0.51, 31.95], [-5.97, 4.13, 31.8], [-2.08, 0.37, 31.71], [-4.0, 3.66, 30.54], [-15.61, 0.63, 30.38], [0.01, 3.03, 30.91], [-4.15, 1.15, 30.24], [-9.78, 5.14, 55.85], [-13.7, 6.78, 55.85], [-13.7, 4.43, 56.38], [-9.81, 0.12, 56.38], [-11.76, 4.08, 54.93], [-7.87, 0.46, 54.93], [-7.79, 4.13, 54.88], [-11.71, 0.4, 54.87], [-7.84, 2.27, 53.35], [-11.73, 2.27, 53.35], [-11.72, 5.9, 53.32], [-7.8, 6.0, 53.32], [-9.78, 2.31, 51.97], [-13.69, 2.23, 51.99], [-13.66, 5.96, 51.93], [-9.76, 5.93, 51.95], [-13.66, 4.06, 50.43], [-9.72, 0.44, 50.43], [-9.84, 4.12, 50.39], [-13.7, 0.43, 50.39], [-7.82, 3.6, 49.09], [-11.71, 0.93, 49.09], [-11.76, 3.38, 49.03], [-7.82, 1.15, 49.03], [-7.8, 4.84, 47.0], [-11.74, 7.06, 47.0], [-11.73, 4.61, 46.93], [-7.85, 7.29, 46.93], [-9.71, 4.09, 45.64], [-13.66, 0.41, 45.63], [-13.71, 4.14, 45.6], [-9.84, 0.4, 45.59], [-13.69, 2.26, 44.07], [-9.78, 2.27, 44.06], [-9.78, 5.91, 44.06], [-13.68, 5.98, 44.05], [-7.82, 2.3, 42.68], [-11.73, 2.23, 42.69], [-11.72, 5.95, 42.67], [-7.82, 5.94, 42.68], [-11.7, 4.06, 41.15], [-7.76, 0.44, 41.14], [-7.88, 4.12, 41.1], [-11.75, 0.43, 41.1], [-13.68, 3.6, 39.81], [-9.75, 0.93, 39.81], [-9.8, 3.38, 39.74], [-13.68, 1.15, 39.74], [-13.65, 4.84, 37.72], [-9.78, 7.06, 37.72], [-9.77, 4.61, 37.65], [-13.71, 7.29, 37.65], [-7.76, 4.09, 36.36], [-11.71, 0.41, 36.35], [-11.75, 4.14, 36.31], [-7.89, 0.4, 36.31], [-11.71, 2.27, 34.79], [-7.82, 2.27, 34.8], [-7.81, 5.91, 34.79], [-11.71, 5.98, 34.77], [-13.64, 2.23, 33.35], [-9.75, 2.27, 33.44], [-9.76, 5.93, 33.41], [-13.65, 5.98, 33.39], [-9.64, 4.07, 31.88], [-13.53, 0.42, 31.75], [-13.61, 4.08, 31.82], [-9.8, 0.45, 31.9], [-11.57, 3.66, 30.53], [-7.79, 0.63, 30.58], [-7.8, 2.18, 28.82], [-11.47, 1.15, 30.23]], "largest_force_eV_per_A": 0.027}, "notes_on_the_results": {"warnings": ["Sr₃BiN's bare levels, and so the dipole, are those of its partly filled plane, and may be far from a real surface's. So may the line-up, where the crystals hardly bond.", "In r²SCAN's narrower gaps the two crystals' bands overlap, so charge that passes between them may make the offsets too small.", "The joined cell has rearranged, moving an atom of Zn in ZnAs₂ by 2.0 Å, and another search could end elsewhere.", "The crystals have begun to react or mix, and the values include that. These atoms have lost at least half of their shortest bonds to their own crystal, and are bonded to the other: 1 Zn of ZnAs₂ (from As to N).", "The comparison with measurements had no search of the whole zone, and took every spin–orbit shift from r²SCAN, so it doesn't test how the edges of Sr₃BiN are found here."]}, "run_times": ["structure search with the learned potential PET-MAD and D3 (234 atoms): 518 s on 16 vCPUs (AMD EPYC).", "r²SCAN+rVV10 potentials and edges of a bulk crystal in our DFT code, 2 runs (5 to 24 atoms): 5 to 14 s each on 16 vCPUs (AMD EPYC).", "HSE06 band edges of a bulk crystal in our DFT code (5 atoms): 6 s on 16 vCPUs (AMD EPYC).", "HSE06 band edges of a bulk crystal in our DFT code (24 atoms): 10 s on 60 vCPUs (AMD EPYC).", "r²SCAN+rVV10 relaxation of a slab in our DFT code, 3 runs (90 to 234 atoms): 120 to 1,329 s each on 16 vCPUs (AMD EPYC, Intel Xeon).", "r²SCAN+rVV10 single point of a slab in our DFT code (234 atoms): 906 s on 60 vCPUs (Intel Xeon).", "r²SCAN+rVV10 single point of a slab in our DFT code, 2 runs (90 to 144 atoms): 123 to 267 s each on 16 vCPUs (AMD EPYC, Intel Xeon).", "HSE06 band edges of Sr₃BiN, at listed points and over the zone, in our DFT code (5 atoms): 8 s on 16 vCPUs (AMD EPYC).", "HSE06 band edges of Sr₃BiN over the zone, without and with spin–orbit coupling, each started from r²SCAN, in our DFT code (5 atoms): 65 s on 16 vCPUs (Intel Xeon).", "HSE06 band edges of ZnAs₂, at listed points and over the zone, in our DFT code (24 atoms): 34 s on 16 vCPUs (AMD EPYC)."]}